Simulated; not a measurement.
{"property": "segregation of a dopant, solute or vacancy to a planar fault", "host": "Rh", "host_structure": "fcc", "fault": "intrinsic stacking fault on (1 1 1)", "guest": "interstitial F", "series": ["Interstitials at the intrinsic stacking fault on (1 1 1) in fcc Rh"], "definition": "A segregation energy is that of the cell with the guest at a site, less that with it at the reference, 9.3 Å from the fault's middle. A negative one means that the fault binds the guest.", "method": "r²SCAN, with plane waves and PAW, in a fixed periodic cell of 132 sites, in which the faults lie 24 Å apart and the guest 9.3 Å from its images. The learned potential PET-MAD, which knows no charge, relaxed 12 starts, in the empty spheres near the fault and far from it. r²SCAN relaxed every atom from 6 starts, among them the potential's lowest forms, keeping each start's symmetry. The plane waves faded out smoothly about a cutoff of 570 eV, with Gaussian smearing of 0.2 eV, and energies are taken to zero width. It was relaxed on 4×4×1 k-points, and its energy is on 7×7×2. The DFT code's search for lower electronic states ran on each final structure, on the coarser mesh, and included magnetic ones. PBEsol and RPBE repeated the main sites as single points on r²SCAN's structures, at 510 and 510 eV. The structures were scaled by 0.995 for PBEsol and 1.014 for RPBE, which brings the pure host to that functional's own volume. There is no spin–orbit coupling, and no vibration or temperature. Neighbours are listed out to 3.28 Å, or to 1.22 times the nearest one's distance if that is more.", "known_errors": "These segregation energies haven't been checked against measurements. Wider or longer cells, or denser k-meshes, moved the energies of ten substitutional solutes in nonmagnetic elemental metals by 0.005 eV (5%) on average, and at most by 0.02. Larger cells weren't tried in compounds. A search with three times the starts and no symmetry changed one of 13 cases drawn at random, none of them an interstitial, by over 0.01 eV. That was Ni in TiN, by 0.06, which can leave its site in several directions. A metal's expansion is an estimate, corrected by the finer mesh's stress and a guessed stiffness, and can differ by 0.05 Å from its relaxed structure's.", "segregation_energy_on_the_lowest_site_found_in_the_fault's_own_layers_eV": {"r2SCAN": -0.033, "PBEsol": -0.033, "RPBE": -0.035}, "agreement": "The methods agree on the sign. They span 0.002, or 6% of their mean size.", "sites": [{"height_ang": 0.0, "segregation_energy_eV": {"r2SCAN": 0.086}, "r2SCAN": {"neighbours_ang": "6 Rh at 2.159, 6 Rh at 3.267", "bader_charge_e": -0.72, "segregation_on_the_coarser_mesh_eV": 0.07}}, {"height_ang": 1.77, "segregation_energy_eV": {"r2SCAN": 0.361}, "r2SCAN": {"neighbours_ang": "3 Rh at 2.020, 3 Rh at 2.356, 3 Rh at 3.130, 3 Rh at 3.278", "bader_charge_e": -0.69, "segregation_on_the_coarser_mesh_eV": 0.361}}, {"height_ang": 2.68, "segregation_energy_eV": {"r2SCAN": -0.033, "PBEsol": -0.033, "RPBE": -0.035}, "r2SCAN": {"neighbours_ang": "1 Rh at 1.992, 3 Rh at 2.002, 6 Rh at 3.110, 3 Rh at 3.138, 3 Rh at 3.222", "bader_charge_e": -0.66, "segregation_on_the_coarser_mesh_eV": -0.058}}, {"height_ang": 4.88, "segregation_energy_eV": {"r2SCAN": -0.009}, "r2SCAN": {"neighbours_ang": "1 Rh at 1.992, 3 Rh at 2.000, 6 Rh at 3.123, 3 Rh at 3.141, 3 Rh at 3.211", "bader_charge_e": -0.65, "segregation_on_the_coarser_mesh_eV": -0.058}}, {"height_ang": 9.31, "role": "the reference", "stands_at_eV": 0.0, "r2SCAN": {"neighbours_ang": "4 Rh at 1.992, 3 Rh at 3.133, 6 Rh at 3.147, 3 Rh at 3.173", "bader_charge_e": -0.65}}], "relaxation_volume_at_the_reference_from_the_cell's_pressure_r2SCAN_ang3": 14.8, "clean_fault_r2SCAN": {"energy_mJ_per_m2": 248, "expansion_along_the_normal_ang": 0.0, "volume_for_each_site_ang3": 13.73}, "perfect_crystal_r2SCAN": {"space_group": "Fm-3m (225)", "unstrained_cell_to_which_the_indices_refer": {"a_ang": 3.801, "b_ang": 3.801, "c_ang": 3.801, "alpha": 90.0, "beta": 90.0, "gamma": 90.0}, "bulk_modulus_at_fixed_shape_and_sites_GPa": 281}, "structures_r2SCAN": {"about": "The atoms are those nearest the guest, in Å from it, with z along the fault's normal.", "cell_ang": [[8.063, -4.655, 0.0], [0.0, 9.311, 0.0], [0.0, 0.0, 24.144]], "at_a_height_of_2.68_ang": ["F 0.000 0.000 0.000", "Rh 0.000 0.000 -1.992", "Rh -1.613 -0.932 0.734", "Rh 0.000 1.863 0.734", "Rh 1.613 -0.932 0.734", "Rh 1.331 2.323 -1.584", "Rh 2.677 -0.009 -1.584", "Rh -1.346 -2.314 -1.584", "Rh 1.346 -2.314 -1.584", "Rh -2.677 -0.009 -1.584", "Rh -1.331 2.323 -1.584", "Rh 2.663 1.538 0.625", "Rh 0.000 -3.075 0.625", "Rh -2.663 1.538 0.625", "Rh -1.338 0.772 2.827", "Rh 0.000 -1.545 2.827", "Rh 1.338 0.772 2.827", "Rh -1.408 -0.813 -3.890", "Rh 0.000 1.626 -3.890", "Rh 1.408 -0.813 -3.890", "Rh -1.365 3.949 0.636", "Rh 2.738 -3.156 0.636", "Rh -2.733 -1.578 2.888", "Rh 2.733 -1.578 2.888", "Rh 0.000 3.156 2.888", "Rh 2.680 1.547 -3.797", "Rh 0.000 -3.094 -3.797", "Rh -2.680 1.547 -3.797", "Rh 4.021 2.322 -1.577", "Rh 0.000 -4.643 -1.577"], "at_the_reference": ["F 0.000 0.000 0.000", "Rh -1.622 -0.936 0.678", "Rh 0.000 1.873 0.678", "Rh 1.622 -0.936 0.678", "Rh 0.000 0.000 -1.993", "Rh 2.668 1.541 0.567", "Rh 0.000 -3.081 0.567", "Rh -2.668 1.541 0.567", "Rh 1.338 2.325 -1.645", "Rh 2.683 -0.004 -1.645", "Rh -1.345 -2.321 -1.645", "Rh 1.345 -2.321 -1.645", "Rh -2.683 -0.004 -1.645", "Rh -1.338 2.325 -1.645", "Rh -1.339 0.773 2.771", "Rh 0.000 -1.546 2.771", "Rh 1.339 0.773 2.771", "Rh -1.367 3.949 0.575", "Rh 2.736 -3.158 0.575", "Rh -1.380 0.797 -3.927", "Rh 0.000 -1.594 -3.927", "Rh 1.380 0.797 -3.927", "Rh -2.731 -1.577 2.837", "Rh 2.731 -1.577 2.837", "Rh 0.000 3.154 2.837", "Rh 4.023 2.322 -1.642", "Rh 0.000 -4.645 -1.642", "Rh -4.023 2.322 -1.642", "Rh -2.691 -1.554 -3.843", "Rh 2.691 -1.554 -3.843"]}, "run_times": ["r²SCAN relaxation of the perfect crystal, in the DFT code (1 atoms): 13 s on 8 vCPUs (AMD EPYC).", "r²SCAN relaxation of a fault, with single points of it and of the perfect crystal, in the DFT code (11 atoms): 267 s on 16 vCPUs (AMD EPYC).", "a search of a guest's sites and forms on the learned potential PET-MAD (132 atoms): 31 s on 16 vCPUs (Intel Xeon).", "r²SCAN runs of the wide cell without a guest, in the DFT code, 2 runs (132 atoms): 90 to 260 s each on 16 vCPUs (AMD EPYC).", "r²SCAN relaxation and single point of a guest at one site, in the DFT code, 6 runs (133 atoms): 2,108 to 4,556 s each on 16 vCPUs (AMD EPYC, Intel Xeon).", "PBEsol search for the perfect crystal's volume, in the DFT code (1 atoms): 7 s on 8 vCPUs (AMD EPYC).", "PBEsol single points on r²SCAN's structures, in the DFT code, 2 runs (133 atoms): 1,028 to 2,444 s each on 16 vCPUs (AMD EPYC, Intel Xeon).", "RPBE search for the perfect crystal's volume, in the DFT code (1 atoms): 8 s on 8 vCPUs (AMD EPYC).", "RPBE single points on r²SCAN's structures, in the DFT code, 2 runs (133 atoms): 811 to 1,261 s each on 16 vCPUs (AMD EPYC)."]}